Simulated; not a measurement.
{"material": "P6₃/mmc C(0001) on P6₃/mmc BN(0001)", "family": "metals on semiconductors and insulators", "design": {"substrate": "BN", "film": "C P6_3/mmc", "fit": 1}, "method": "One abrupt interface between two stoichiometric slabs in vacuum, at 0 K, with the film strained to the substrate. Indices are on the axes of each space group's standard setting. Each crystal was relaxed beforehand in r²SCAN+rVV10 in VASP. The learned potential PET-MAD ranked its faces and endings, and with D3 chose the arrangement, and but for magnetic metals and some other magnets set the film's thinning and inner displacements and each slab's far face, which DFT holds as they are. r²SCAN+rVV10 in our DFT code (PAW, 480 eV, dipole correction) relaxed up to 6 Å on each side of the interface, and the same atoms of each slab alone, for up to three pairs of endings. The values are those of the pair with the highest work of separation less the cost of its two cuts, which is the potential's less what the bare slabs gain in DFT. Band edges are those of the unstrained bulk crystals in HSE06, plus any spin–orbit shift from r²SCAN in VASP, lined up by the atoms' potentials in each slab's middle, and followed to the interface along any field there.", "check_against_measurements": {"summary": "The barriers were compared with published measurements on 249 pairs, whatever face was measured and with a pair's two barriers related by its measured gap, and were 0.45 eV off for electrons and 0.53 for holes (root mean square), with the largest misses on wide gaps. Their differences between two substrates under one metal beat predicting none, though for electrons only narrowly without the gaps of over 5 eV, but those between two metals on one substrate didn't: they were 0.44 eV off against 0.38, though 70% of those measured at 0.2 eV or more had the right sign. The works were compared with those of 62 pairs, mostly from liquid drops on ceramics or glass and then raised by 28% (the median by which the solid metals' calculated surface energies exceed their liquids' measured surface tensions), and were 0.76 J/m² too high on average, most of all on nitrides, SiC and diamond, and their differences were worse than predicting none (1.04 against 0.54 J/m²). The dipole is unchecked. Where two metals' barriers were calculated to differ by 0.65 eV or more, the measured difference was typically a third of that, so a ranking of metals is the calculation's, and may not hold in real contacts. The 25 electron barriers that were calculated at 0.6 eV or less, with 1.5 eV or more for holes, were 0.5 eV too low on average. About a fifth of the library was added after this comparison: most of its magnets, ordered alloys and semimetals, every crystal of over 24 atoms, and those with Pr, Nd or a noble gas. Eleven electron barriers with those metals, seven of them Cr's, were then 0.77 eV off, or 0.43 without Cr on BN, which was 2.2 eV too low. Three more were stopped unfinished.", "properties": {"electron barrier": {"bar": "missed, with an error in a change of substrate of 0.63 eV, against a bar of 0.40 and 1.31 for predicting no change", "least_change_taken_as_resolved": "0.65 eV"}, "hole barrier": {"bar": "missed, with an error in a change of substrate of 0.80 eV, against a bar of 0.40 and 1.71 for predicting no change", "least_change_taken_as_resolved": "0.8 eV"}}, "failed": {"a barrier's change between two metals on one substrate": "an error of 0.44 eV, against a bar of 0.40 and 0.38 for predicting no change", "work of separation": "an error in a change of 1.04 J/m², against a bar of 0.45 and 0.54 for predicting no change"}}, "known_limit": "Against measurements of liquid metals on crystals with a gap, this method's works of separation did worse than predicting no change. They are those of ideal, clean faces, and can be many times the measured ones, above all on diamond, SiC and nitrides.", "warnings": ["Nothing tests how far the two crystals would react in time, or whether this interface could be grown. Other faces, endings or oxygen contents can give very different values."], "caution": "Some of these results are doubtful; see the notes after them.", "substrate": {"formula": "BN", "space_group": "P6_3/mmc", "lattice_lengths_A": [2.502, 2.502, 6.471], "face": "(0001)", "cells_in_the_ending": 1, "outer_planes_before_relaxing": "BN, BN at 3.2 Å", "on_the_relaxed_bare_face": "each element's outermost atom lies at a depth of 0.0 Å for B and 0.0 Å for N", "hse06_gap_eV": 5.52, "r2scan_rvv10_gap_without_spin_orbit_coupling_eV": 4.72, "spin_orbit_coupling_included": false, "bare_ionisation_energy_eV": 6.58, "bare_electron_affinity_eV": 1.06}, "film": {"formula": "C", "space_group": "P6_3/mmc", "lattice_lengths_A": [2.456, 2.456, 6.64], "face": "(0001)", "cells_in_the_ending": 1, "outer_planes_before_relaxing": "C₂, C₂ at 3.3 Å", "note": "The lattice lengths are the unstrained crystal's, and the bare levels the strained film's.", "bare_work_function_eV": 4.46}, "fit": "1 cell of C(0001) on 1 of BN(0001), with [2-1-10] along [11-20], in 5.4 Å² and 20 atoms; the film is strained by +1.9% and +1.9% in the plane and +0.4% along its normal", "values": {"electron_barrier_eV": 3.48, "hole_barrier_eV": 2.03, "work_of_separation_J_per_m2": 0.42, "shortest_distance_across_A": 3.35, "interface_dipole_eV": -0.08}, "standard_errors": {"electron_barrier_eV": 0.07, "hole_barrier_eV": 0.07, "interface_dipole_eV": 0.07}, "definitions": {"electron_barrier_eV": "The substrate's conduction edge less the Fermi level.", "hole_barrier_eV": "The Fermi level less the substrate's valence edge.", "work_of_separation_J_per_m2": "The energy to part the interface into two relaxed slabs, with the film still strained.", "shortest_distance_across_A": "The shortest distance between an atom of the substrate and one of the film.", "interface_dipole_eV": "How far joining raises the film's levels against the substrate's, from where a common vacuum level puts them.", "standard_errors": "Rough allowances for tied endings, a field in a slab, charge in r²SCAN's bands or a semimetal's gap on the k-mesh. They aren't statistical, and leave out the method's own error."}, "search": ["the learned potential PET-MAD, with D3's dispersion, relaxed 32 placings, and has a work of separation of 0.27 J/m² for this one", "BN ends, before relaxing and in one cell of its face, in BN, BN at 3.2 Å", "C ends, before relaxing and in one cell of its face, in C₂, C₂ at 3.3 Å"], "other_endings": [], "bonding": "shortest distance across 3.35 Å (C–B, the film's atom first); contacts within 1.17 times their covalent radii and 0.7 Å of both atoms' shortest: none", "structure": {"cell_A": [[2.502, 0.0, 0.0], [-1.251, 2.167, 0.0], [0.0, 0.0, 44.8]], "symbols": "B N B N B N B N B N B N C C C C C C C C", "substrate_atoms": 12, "positions_from_the_learned_potential_A": [[0.02, 1.44, 7.15], [1.27, 0.72, 7.15], [1.24, 0.71, 10.47], [-0.01, 1.44, 10.47], [0.0, 1.44, 13.84], [1.25, 0.72, 13.84], [1.25, 0.72, 17.08], [0.0, 1.44, 17.08], [-0.01, 1.44, 20.43], [1.24, 0.72, 20.43], [1.22, 0.72, 23.78], [-0.03, 1.45, 23.78], [1.24, 2.15, 37.65], [-0.01, 1.43, 37.65], [1.25, 2.15, 34.12], [1.25, 0.71, 34.12], [1.24, 2.16, 30.61], [-0.01, 1.43, 30.61], [1.23, 2.16, 27.11], [1.23, 0.71, 27.11]], "relaxed_positions_A": [[0.02, 1.44, 7.15], [1.27, 0.72, 7.15], [1.24, 0.71, 10.47], [-0.01, 1.44, 10.47], [0.0, 1.44, 13.84], [1.25, 0.72, 13.84], [1.25, 0.72, 17.08], [0.0, 1.44, 17.08], [-0.01, 1.44, 20.43], [1.24, 0.72, 20.43], [1.22, 0.72, 23.77], [-0.03, 1.44, 23.77], [1.24, 2.15, 37.57], [-0.01, 1.42, 37.57], [1.25, 2.15, 34.04], [1.25, 0.7, 34.04], [1.24, 2.16, 30.6], [-0.02, 1.44, 30.6], [1.23, 2.16, 27.12], [1.23, 0.71, 27.12]], "largest_force_eV_per_A": 0.011}, "notes_on_the_results": {"warnings": ["C has few states at its Fermi level, which its faces, strain or doping can therefore move, and it's calculated without spin–orbit coupling. On this k-mesh its slab shows a gap of 0.14 eV, within which that level is unsure, and the standard errors allow half of it."]}, "run_times": ["structure search with the learned potential PET-MAD and D3 (20 atoms): 90 s on 16 vCPUs (AMD EPYC).", "r²SCAN+rVV10 potentials and edges of a bulk crystal in our DFT code (4 atoms): 3 s on 16 vCPUs (AMD EPYC).", "HSE06 band edges of a bulk crystal in our DFT code (4 atoms): 4 s on 16 vCPUs (AMD EPYC).", "r²SCAN+rVV10 relaxation of a slab in our DFT code, 3 runs (8 to 20 atoms): 14 to 27 s each on 16 vCPUs (AMD EPYC).", "r²SCAN+rVV10 single point of a slab in our DFT code, 3 runs (8 to 20 atoms): 18 to 54 s each on 16 vCPUs (AMD EPYC)."]}